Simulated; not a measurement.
{"subject": "a clean grain boundary", "material": "RuAl (CsCl type)", "boundary": "Σ3 (552)/(112)[1-10] asymmetric tilt boundary", "method": "Plane-wave PAW DFT in our DFT code, at 0 K, without vibrations or spin–orbit coupling. The cell is a periodic bicrystal of 124 atoms, with two equivalent boundaries about 13 Å apart. r²SCAN relaxed its atoms (to 0.01 eV/Å, from a shaken start in place of the program's test for saddles) and its third vector, with the other two held at r²SCAN's bulk lattice. The boundary's energy is the bicrystal's excess over the perfect crystal, on the same k-points in the plane. The work of separation is the energy to part one boundary into two faces in the same repeat, so it has no plastic work and no larger reconstruction. The faces are as the cut leaves them, and may keep part of the boundary. r²SCAN relaxed the faces on a coarser mesh, and their energy is on the bicrystal's. The values in PBEsol and RPBE are single points on r²SCAN's structures, scaled evenly to each method's own bulk volume. The bicrystal's mesh has 56 k-points, a Gaussian smearing of 0.15 eV is extrapolated to none, and the smooth cutoff's middle is 450 eV in r²SCAN, 450 eV in PBEsol and 450 eV in RPBE. The search for lower electronic states was on for these energies.", "search": "Potentials only proposed the structures. 1,698 trials, many with annealing, varied the grains' slide and the boundary's number of atoms, in repeats of up to 2 coincidence cells, at the crystal's own composition. Most ran on the learned potential NEP89, and the learned potential PET-MAD ranked the best. The first two searches, which were independent, ended on the same energy. r²SCAN relaxed 4 candidates, and this is the lowest that ended soundly, or the simplest within 0.003 J/m² plus 0.7% of it. The cut is the weakest that the potential found among 106 flat and wavy ones, with the two weakest compared in r²SCAN.", "lab_check": "Our energies of conducting compounds' boundaries have no lab check, as we found no usable measurement.", "our_tests": "These are of samples from all our crystals. Of 62 boundaries searched again, about three times as long and from other seeds, 4 fell by 3 to 5% in energy and no other by over 1%. In 30, grains 1.7 times as thick changed the energy by 1.3% on average (at most 6.5%), and the excess volume by 0.03 Å (10% of its mean). Relaxing 13 again, with no symmetry and the program's own tolerances and test for saddles, left 12 within 0.5%, while one grain of the other transformed. On six, VASP's r²SCAN was within 3% of our DFT code's in the work of separation, and in the energy within 4%, or 0.003 J/m² for a twin of 0.02.", "doubts": ["Its work of separation is an upper bound, as a larger repeat or a further search may find a weaker cut."], "geometry": {"disorientation_deg": 60.0, "lower_grain's_directions": {"x": "[1-10]", "y": "[11-5]"}, "r²SCAN_lattice_constants_A": [2.983, 2.983, 2.983], "in_series": ["the misorientation of the (111) twin, on other planes through [1-10], at 19.5° (the plane's inclination to (111))"]}, "boundary_energy_J_m2": {"r²SCAN": 1.587, "PBEsol": 1.613, "RPBE": 1.435}, "work_of_separation_J_m2": {"r²SCAN": 3.96, "PBEsol": 4.16, "RPBE": 3.34}, "agreement": "The methods agree on the sign of the boundary's energy, and span 11% of r²SCAN's value. The methods agree on the sign of the work of separation, and span 21% of r²SCAN's value.", "r²SCAN_form": {"about": "A bond joins unlike atoms within 3.23 Å, so any between like atoms go uncounted. An atom is disturbed if its nearest shells, of twelve or more atoms, lie, as a root mean square, over a tenth of the shortest bond from their places in either grain. A hole's radius is the distance from its middle to the nearest nucleus. Counts are for one boundary.", "excess_volume_A3_per_A2": 0.3, "repeat_in_coincidence_cells": 1, "repeat's_area_A2": 65.4, "the_boundary's_plane_is": "no mirror or glide plane", "disturbed_atoms_per_nm2": 36.7, "net_bonds_missing_per_nm2": 12.2, "bonds_cut_in_separation_per_nm2": 30.6, "shortest_distances_A": {"bicrystal": {"Al–Al": 2.76, "Al–Ru": 2.29, "Ru–Ru": 2.57}, "bulk": {"Al–Al": 2.98, "Al–Ru": 2.58, "Ru–Ru": 2.98}}, "roomiest_hole's_radius_A": {"bicrystal": 1.99, "bulk": 1.67}}, "r²SCAN_sites": {"about": "The 12 most disturbed of the boundary's unlike sites, and then the bulk's.", "columns": ["element", "height_over_the_boundary_A", "in_each_repeat", "bonds", "shortest_bond_A", "mean_bond_A", "voronoi_volume_A3", "bader_charge_e", "moment_muB"], "rows": [["Ru", -0.16, 1, 5, 2.44, 2.51, 13.2, -1.56, 0.03], ["Al", -0.13, 1, 5, 2.29, 2.39, 12.6, 1.97, 0.0], ["Al", 1.09, 1, 6, 2.32, 2.46, 12.9, 2.01, 0.0], ["Ru", 0.27, 1, 11, 2.47, 2.81, 15.3, -1.97, 0.0], ["Al", -1.35, 1, 7, 2.32, 2.53, 13.1, 2.01, 0.0], ["Al", 0.72, 1, 10, 2.47, 2.69, 14.4, 2.04, 0.0], ["Ru", -1.06, 1, 9, 2.45, 2.74, 15.5, -1.82, 0.03], ["Ru", 0.92, 1, 6, 2.32, 2.5, 13.3, -2.16, 0.05], ["Ru", -0.55, 1, 6, 2.64, 2.76, 15.1, -0.71, 0.29], ["Al", -1.53, 1, 9, 2.54, 2.68, 14.3, 2.05, 0.0], ["Ru", 0.63, 1, 7, 2.62, 2.82, 14.9, -0.83, -0.1], ["Ru", -1.16, 1, 7, 2.32, 2.53, 13.3, -2.45, -0.01], ["Ru", "bulk", null, 8, 2.58, 2.58, 13.3, -2.12, 0.0], ["Al", "bulk", null, 8, 2.58, 2.58, 13.3, 2.12, 0.0]]}, "r²SCAN_other_forms": [{"repeat_in_coincidence_cells": 1, "boundary_energy_J_m2": 1.616, "excess_volume_A3_per_A2": 0.32}, {"repeat_in_coincidence_cells": 1, "boundary_energy_J_m2": 1.621, "excess_volume_A3_per_A2": 0.43}], "r²SCAN_structure": {"about": "The relaxed bicrystal, in Cartesian Å. One boundary lies at z = 12.88, and the other at about -1.", "cell": [[4.219, 0.0, 0.0], [0.0, 15.5, 0.0], [0.0, -1.238, 25.76]], "atoms": ["Al 2.11 12.38 0.03", "Ru 0.00 10.91 0.32", "Al 0.00 3.17 0.42", "Ru 2.11 1.70 0.80", "Al 2.11 9.46 0.99", "Ru 0.00 8.12 1.22", "Al 0.00 0.29 1.23", "Ru 2.11 14.37 1.61", "Al 2.11 6.63 1.61", "Ru 0.00 5.15 2.01", "Al 0.00 12.89 2.08", "Al 2.11 3.74 2.38", "Ru 2.11 11.49 2.46", "Ru 0.00 2.30 2.81", "Al 0.00 10.06 2.89", "Al 2.11 0.85 3.26", "Ru 2.11 8.60 3.30", "Al 0.00 7.18 3.63", "Ru 0.00 14.92 3.67", "Ru 2.11 5.73 4.03", "Al 2.11 13.49 4.08", "Al 0.00 4.30 4.45", "Ru 0.00 12.06 4.50", "Ru 2.11 2.87 4.85", "Al 2.11 10.62 4.91", "Al 0.00 1.44 5.26", "Ru 0.00 9.18 5.31", "Al 2.11 7.75 5.69", "Ru 2.11 0.00 5.69", "Ru 0.00 6.32 6.07", "Al 0.00 14.06 6.12", "Al 2.11 4.88 6.47", "Ru 2.11 12.63 6.53", "Ru 0.00 3.44 6.88", "Al 0.00 11.20 6.93", "Al 2.11 2.01 7.30", "Ru 2.11 9.77 7.35", "Ru 0.00 0.58 7.71", "Al 0.00 8.32 7.75", "Ru 2.11 6.90 8.08", "Al 2.11 14.65 8.12", "Al 0.00 5.44 8.49", "Ru 0.00 13.21 8.57", "Ru 2.11 4.01 8.92", "Al 2.11 11.76 9.00", "Al 0.00 2.61 9.30", "Ru 0.00 10.35 9.37", "Al 2.11 8.87 9.77", "Ru 2.11 1.13 9.77", "Al 0.00 -0.29 10.15", "Ru 0.00 7.38 10.16", "Al 2.11 6.04 10.39", "Ru 2.11 13.80 10.58", "Al 0.00 12.33 10.97", "Ru 0.00 4.59 11.06", "Al 2.11 3.12 11.35", "Al 0.00 9.38 11.53", "Ru 0.00 1.76 11.72", "Ru 2.11 10.79 11.82", "Al 2.11 0.31 12.19", "Ru 2.11 7.84 12.33", "Ru 2.11 5.27 12.72", "Al 2.11 13.05 12.75", "Ru 0.00 14.26 13.15", "Ru 0.00 3.80 13.51", "Al 0.00 6.42 13.60", "Al 0.00 11.44 13.70", "Ru 0.00 8.89 13.80", "Al 0.00 1.14 13.97", "Ru 2.11 2.04 14.77", "Ru 2.11 7.20 14.87", "Ru 2.11 12.33 14.92", "Al 2.11 9.77 14.93", "Al 2.11 -0.60 14.96", "Al 2.11 4.56 15.05", "Ru 0.00 5.46 16.10", "Ru 0.00 10.62 16.11", "Al 0.00 2.86 16.13", "Ru 0.00 0.22 16.13", "Al 0.00 13.17 16.16", "Al 0.00 8.02 16.19", "Al 2.11 1.11 17.31", "Ru 2.11 14.02 17.35", "Ru 2.11 3.68 17.36", "Ru 2.11 8.86 17.36", "Al 2.11 6.27 17.37", "Al 2.11 11.45 17.38", "Ru 0.00 1.96 18.54", "Al 0.00 4.55 18.56", "Al 0.00 -0.62 18.57", "Ru 0.00 7.13 18.57", "Al 0.00 9.72 18.58", "Ru 0.00 12.30 18.61", "Al 2.11 2.82 19.76", "Al 2.11 7.99 19.78", "Ru 2.11 5.40 19.78", "Ru 2.11 10.59 19.79", "Ru 2.11 0.24 19.80", "Al 2.11 13.15 19.83", "Al 0.00 6.25 20.95", "Al 0.00 1.09 20.98", "Ru 0.00 14.04 21.01", "Al 0.00 11.40 21.02", "Ru 0.00 3.64 21.03", "Ru 0.00 8.80 21.04", "Al 2.11 9.70 22.09", "Al 2.11 -0.64 22.19", "Al 2.11 4.50 22.21", "Ru 2.11 1.94 22.22", "Ru 2.11 7.06 22.27", "Ru 2.11 12.22 22.37", "Al 0.00 13.12 23.18", "Ru 0.00 5.37 23.34", "Al 0.00 2.82 23.45", "Al 0.00 7.84 23.55", "Ru 0.00 10.46 23.63", "Ru 0.00 0.00 23.99", "Al 2.11 1.21 24.39", "Ru 2.11 8.99 24.43", "Ru 2.11 6.43 24.81", "Al 2.11 13.95 24.96", "Ru 2.11 3.48 25.32", "Ru 0.00 12.51 25.42", "Al 0.00 4.89 25.61"]}, "notes_on_the_results": {"doubts": ["In r²SCAN the bicrystal is spin-polarised.", "In r²SCAN and RPBE the cleaved cell is spin-polarised."]}, "run_times": ["search for the boundary's low forms, on the learned potential NEP89 (in LAMMPS) and the learned potential PET-MAD, 2 runs: 1,280 to 1,321 s each on 16 vCPUs (AMD EPYC, Intel Xeon).", "r²SCAN relaxation of the bulk, in our DFT code (2 atoms): 21 s on 16 vCPUs (AMD EPYC).", "r²SCAN relaxation of one form of the boundary, with single points of it and of the perfect crystal, in our DFT code, 2 runs (118 to 124 atoms): 357 to 482 s each on 16 vCPUs (AMD EPYC, Intel Xeon).", "r²SCAN relaxation of one form of the boundary, with single points of it and of the perfect crystal, in our DFT code, 2 runs (130 to 252 atoms): 190 to 410 s each on 32 vCPUs (AMD EPYC).", "r²SCAN single points of the bicrystal and the perfect crystal, in our DFT code, 3 runs (118 to 130 atoms): 1,352 to 2,789 s each on 32 vCPUs (AMD EPYC, Intel Xeon).", "search for the weakest cut, on the learned potential PET-MAD (124 atoms): 84 s on 16 vCPUs (AMD EPYC).", "r²SCAN relaxation and single point of the cleaved cell, in our DFT code, 2 runs (124 atoms): 5,366 to 7,034 s each on 32 vCPUs (Intel Xeon).", "PBEsol relaxation of the bulk, in our DFT code (2 atoms): 11 s on 16 vCPUs (AMD EPYC).", "PBEsol single points of the bicrystal and the perfect crystal, in our DFT code (66 atoms): 765 s on 16 vCPUs (Intel Xeon).", "PBEsol single point of the cleaved cell, in our DFT code (124 atoms): 269 s on 32 vCPUs (AMD EPYC).", "RPBE relaxation of the bulk, in our DFT code (2 atoms): 16 s on 16 vCPUs (AMD EPYC).", "RPBE single points of the bicrystal and the perfect crystal, in our DFT code (66 atoms): 550 s on 16 vCPUs (AMD EPYC).", "RPBE single point of the cleaved cell, in our DFT code (124 atoms): 436 s on 32 vCPUs (AMD EPYC)."]}